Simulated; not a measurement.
{"formula": "Cs3PaS8", "space_group": "I-42m", "property": "Bader charges", "method": {"name": "r²SCAN+rVV10, with Bader's analysis of the density", "program": "our DFT code", "known_error": "In our tests on over 100 crystals, our DFT code's and VASP's mean charges of an element differed by 0.01 e in the median, and by about 0.3 e at most, in perchlorates, where our DFT code's match a calculation with all the electrons."}, "notes": ["A Bader charge is not an oxidation state: in a salt it's usually smaller, and in an alloy it also counts how the atoms share the space.", "Our own script averages the atoms' charges, and gives any maximum of the density on a bond between two like atoms of a non-metal or metalloid to those atoms.", "The values leave out spin–orbit coupling.", "The remaining notes are on the crystal's structure and ground state.", "Few compounds of Pa have been made, so a missing competing phase is likelier than usual.", "The gap in r²SCAN+rVV10 is typically 20 to 30% too narrow, by our tests.", "With spin–orbit coupling a gap in r²SCAN+rVV10 is usually too narrow, so it needn't be nearer the real one than the gap without."], "values": {"mean_charges_e": {"Cs": 0.83, "Pa": 2.29, "S": -0.6}, "mean_basin_volumes_Å3": {"Cs": 37.9, "Pa": 18.3, "S": 31.0}}, "structure": {"cell": {"a": 8.846, "c": 9.708}, "sites": [["Cs", "2a", 0, 0, 0], ["Cs", "4d", 0, 0.5, 0.25], ["Pa", "2b", 0, 0, 0.5], ["S", "8i", 0.1393, 0.1393, 0.2899], ["S", "8i", 0.2171, 0.2171, 0.4802]], "relaxed_in": "r²SCAN+rVV10", "starting_structure": "a guess, made by putting other elements into another crystal's structure, and relaxing or resizing it with learned potentials"}, "ground_state": {"method": "r²SCAN+rVV10", "program": "our DFT code", "energy_above_hull_meV_per_atom": 0, "magnetic_order": "none"}, "run_times": {"this_property": ["Our DFT code, r²SCAN+rVV10 single point with Bader charges (12 atoms, 5×5×5 k-mesh): 63 s on 4 vCPUs (Intel Xeon)."]}}